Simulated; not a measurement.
{"title": "Ordered monolayers of R–COOH (R = phenyl) on bare θ-TaN(0001), ending in Ta", "method": "Plane-wave PAW DFT in VASP 6.6.1, at 0 K with no vibrations. rev-vdW-DF2 relaxed the structures, and r²SCAN+rVV10, optB88-vdW and BEEF-vdW are single points on those. The three vdW-DFs use VASP's recommended PAW datasets at 500 eV, and r²SCAN+rVV10 harder ones at 600 eV. The single points have real-space projectors, a dipole correction and on a metal a finer mesh of k-points than the relaxations. Smearing is Gaussian, of 0.15 eV on a metal and otherwise 0.03, and energies are extrapolated to none. At each density, rigid molecules with extended chains were packed from random starts, the learned potential PET-MAD-S with D3 relaxed and varied the best of those, and DFT relaxed the lowest few. The free molecule is the lowest of up to four conformers, with its chain extended. A second search on the potential began from the lowest arrangements of the heads and their protons that it had found with ethyl tails. Further searches started with a ring lying flat on the face, and at each density also with an upright molecule beside it. That one had to stay bound to the face.", "known_errors": "This kind of calculation missed our marks against measured monolayers, each of which was compared at its measured density, or else at the one with the lowest energy per molecule. For 33 layers the change of work function was off by 0.5 to 0.6 eV (69 to 87%, by the functional), mostly too negative, which is about as poor as guessing one value. Only 8 of those were measured from a clean face, and there rev-vdW-DF2 was off by 0.4 eV (56%). The tilts of 22 were off by 23° (109%), mostly too large. The thicknesses of 13 were off by 18%, and the densities of 18 by 19%, both mostly too small. The energies are unchecked. A second, harder search of 55 random layers found a packing over 0.1 eV lower for 3 of them, by up to 0.3 eV (16%). It moved their changes of work function, which depend strongly on the packing, by about 0.14 eV (12%) on average, and by up to 1.6 eV. Finer k-points moved 16 layers' energies by at most 0.02 eV (0.3% on average). The layer is a perfect crystal with at most three molecules in its cell, on a flat face. So small a cell can space the heads unevenly, which overstates a layer's crowding. A real layer has disordered chains, domains and pinholes, and may rebuild the face, as thiolates do on Cu, Ag and Au by binding adatoms. The search started from the stated form of the head, with acidic protons free to move, so another form may be lower. No barrier to forming the layer, or to its falling apart, was calculated. The energies leave out the entropy that a gas loses on binding, and any solvent, so they don't by themselves say which density forms. ", "face": {"name": "bare θ-TaN(0001), ending in Ta", "made": "The slab was cut from the bulk crystal, with 7 atomic layers, and Ta outermost on both sides. The lowest 3 are held at the bulk's places. It keeps the lattice constants of r²SCAN+rVV10, and was relaxed again in each layer's own cell.", "caveat": "θ-TaN has the structure of WC, and isn't the usual hexagonal phase, ε. Barrier films are mostly cubic or amorphous.", "known_error": "The values are for the face as it was prepared, unless a doubt says otherwise."}, "molecule": {"formula": "C₇H₆O₂", "smiles": "OC(=O)c1ccccc1", "R": "phenyl"}, "equation": "R–COOH → RCOO* + ½ H₂", "notation": "* marks what is on the face, and a negative energy is downhill from the clean face and the gas. A tilt is from the face's normal, and the thickness runs from the clean face's highest atom to each molecule's highest, both other than H, and is averaged over the cell's molecules. The change of work function is that of the vacuum level over the face, against that under the slab.", "layers": [{"molecules_per_nm²": 4.48, "area_per_molecule_Å²": 22.3, "molecules_in_the_cell": 2, "k_points": "5×8", "energy_per_area_in_rev-vdW-DF2_eV_per_nm²": -15.3, "work_function_of_the_clean_slab_eV": {"rev-vdW-DF2": 5.27, "r²SCAN+rVV10": 5.24, "optB88-vdW": 5.26, "BEEF-vdW": 5.26}, "tilt_of_each_tail_degrees": [19, 21], "thickness_Å": 6.0, "each_molecule's_bonds_to_the_face_Å": ["C–Ta 2.10, O–Ta 2.13, O–Ta 2.14, O–Ta 2.20, O–Ta 2.23, O–Ta 2.45, O–Ta 2.55", "O–Ta 2.13, O–Ta 2.17, O–Ta 2.20, O–Ta 2.20, O–Ta 2.21, C–Ta 2.28, C–Ta 2.62, C–Ta 2.65, O–Ta 2.81"], "packings_relaxed_with_the_potential": 240, "doubts": ["Some of these results are doubtful; see the notes after them."], "notes_on_the_results": {"doubts": ["A carboxylate has bent over, and binds through its carbon too, with two single C–O bonds. Its dipole is unlike the upright form's.", "Another packing fell 2.00 eV a molecule lower in rev-vdW-DF2, as its C–O bonds parted, so this layer may not last."]}}, {"molecules_per_nm²": 3.84, "area_per_molecule_Å²": 26.0, "molecules_in_the_cell": 2, "k_points": "4×8", "energy_per_area_in_rev-vdW-DF2_eV_per_nm²": -14.0, "work_function_of_the_clean_slab_eV": {"rev-vdW-DF2": 5.26, "r²SCAN+rVV10": 5.24, "optB88-vdW": 5.26, "BEEF-vdW": 5.25}, "tilt_of_each_tail_degrees": [15, 66], "thickness_Å": 5.3, "each_molecule's_bonds_to_the_face_Å": ["O–Ta 2.03, O–Ta 2.08", "O–Ta 1.99, O–Ta 1.99, C–Ta 2.29, C–Ta 2.37, C–Ta 2.39, C–Ta 2.41, C–Ta 2.42, C–Ta 2.46, C–Ta 2.47, C–Ta 2.56"], "packings_relaxed_with_the_potential": 240, "DFT's_other_packings_above_it_eV_per_molecule": [0.14], "doubts": ["Some of these results are doubtful; see the notes after them."], "notes_on_the_results": {"doubts": ["A carboxylate has bent over, and binds through its carbon too, with two single C–O bonds. Its dipole is unlike the upright form's.", "A ring has leant over, and binds the metal through its own carbons, so its values are unlike an upright layer's, which in BEEF-vdW is often the lower."]}}, {"molecules_per_nm²": 3.36, "area_per_molecule_Å²": 29.7, "molecules_in_the_cell": 2, "k_points": "4×7", "energy_per_area_in_rev-vdW-DF2_eV_per_nm²": -13.7, "work_function_of_the_clean_slab_eV": {"rev-vdW-DF2": 5.27, "r²SCAN+rVV10": 5.24, "optB88-vdW": 5.26, "BEEF-vdW": 5.25}, "tilt_of_each_tail_degrees": [94, 22], "thickness_Å": 4.3, "each_molecule's_bonds_to_the_face_Å": ["O–Ta 2.04, O–Ta 2.06, C–Ta 2.15, C–Ta 2.16, C–Ta 2.19, C–Ta 2.43, C–Ta 2.44, C–Ta 2.45, C–Ta 2.46, C–Ta 2.47, C–Ta 2.47, C–Ta 2.53, C–Ta 2.59, C–Ta 2.62, C–Ta 2.68, C–Ta 2.70, C–Ta 2.79", "O–Ta 2.10, O–Ta 2.19, O–Ta 2.28, O–Ta 2.34"], "packings_relaxed_with_the_potential": 211, "doubts": ["Some of these results are doubtful; see the notes after them."], "notes_on_the_results": {"doubts": ["A carboxylate has bent over, and binds through its carbon too, with two single C–O bonds. Its dipole is unlike the upright form's.", "A ring has leant over, and binds the metal through its own carbons, so its values are unlike an upright layer's, which in BEEF-vdW is often the lower."]}}], "between_the_densities": {"molecules_per_nm²_with_the_lowest_energy_per_molecule": {"rev-vdW-DF2": 3.36, "r²SCAN+rVV10": 3.36, "optB88-vdW": 3.36, "BEEF-vdW": 3.36}, "one_density_is_within_0.05_eV_of_the_lowest_in_every_method": true, "note": "An added molecule's energy is a small difference between two layers, which magnifies their errors several times."}, "structure_of_one_layer": {"molecules_per_nm²": 4.48, "cell_Å": [[-7.612, 4.395, 0.0], [-2.537, -4.395, 0.0], [0.0, 0.0, 36.0]], "atoms_Å": ["Ta -2.54 1.47 1.00 held", "N -4.23 -1.47 2.44 held", "Ta -2.54 1.47 3.88 held", "N -4.23 -1.47 5.34", "Ta -2.53 1.47 6.79", "N -4.22 -1.46 8.22", "Ta -2.56 1.41 9.70", "Ta 0.00 0.00 1.00 held", "N -1.69 -2.93 2.44 held", "Ta 0.00 0.00 3.88 held", "N -1.69 -2.93 5.34", "Ta -0.00 0.00 6.78", "N -1.70 -2.92 8.23", "Ta 0.01 -0.00 9.68", "Ta -2.54 -1.47 1.00 held", "N -1.69 0.00 2.44 held", "Ta -2.54 -1.47 3.88 held", "N -1.69 0.00 5.34", "Ta -2.54 -1.46 6.79", "N -1.68 0.01 8.23", "Ta -2.51 -1.39 9.73", "Ta -5.08 2.93 1.00 held", "N -6.77 0.00 2.44 held", "Ta -5.08 2.93 3.88 held", "N -6.77 -0.00 5.33", "Ta -5.08 2.92 6.78", "N -6.79 -0.03 8.22", "Ta -5.06 2.89 9.69", "Ta -7.61 1.47 1.00 held", "N -6.77 2.93 2.44 held", "Ta -7.61 1.47 3.88 held", "N -6.77 2.93 5.34", "Ta -7.62 1.46 6.77", "N -6.76 2.93 8.23", "Ta -7.59 1.42 9.64", "Ta -5.08 0.00 1.00 held", "N -4.23 1.47 2.44 held", "Ta -5.08 0.00 3.88 held", "N -4.23 1.46 5.34", "Ta -5.08 -0.01 6.78", "N -4.24 1.46 8.23", "Ta -5.13 -0.05 9.65", "O -9.12 1.79 11.18", "C -7.76 1.78 11.70", "O -7.03 2.97 11.15", "C -7.57 1.43 13.09", "C -8.58 0.74 13.80", "C -8.37 0.36 15.12", "C -7.15 0.63 15.76", "C -6.14 1.29 15.05", "C -6.35 1.69 13.73", "H -9.53 0.51 13.31", "H -9.17 -0.16 15.66", "H -6.99 0.33 16.79", "H -5.18 1.51 15.53", "H -5.56 2.22 13.19", "O -6.83 -3.07 11.04", "C -5.86 -4.09 11.55", "O -6.50 -5.35 11.28", "C -5.44 -3.86 12.94", "C -5.44 -2.58 13.52", "C -4.99 -2.40 14.82", "C -4.52 -3.49 15.56", "C -4.50 -4.77 14.99", "C -4.97 -4.95 13.69", "H -5.79 -1.72 12.94", "H -5.00 -1.40 15.26", "H -4.16 -3.34 16.58", "H -4.14 -5.63 15.56", "H -4.99 -5.95 13.26"]}, "run_times": ["rev-vdW-DF2 relaxation of a molecule in VASP, with the learned potential PET-MAD-S choosing the steps (15 atoms): 346 s on 32 vCPUs (AMD EPYC).", "single points of a molecule in VASP, in rev-vdW-DF2, optB88-vdW, BEEF-vdW (15 atoms): 244 s on 32 vCPUs (AMD EPYC).", "single points of a molecule in VASP, in r²SCAN+rVV10 (15 atoms): 182 s on 32 vCPUs (AMD EPYC).", "rev-vdW-DF2 relaxation of a molecule in VASP, with the learned potential PET-MAD-S choosing the steps (2 atoms): 160 s on 8 vCPUs (AMD EPYC).", "single points of a molecule in VASP, in rev-vdW-DF2, optB88-vdW, BEEF-vdW (2 atoms): 206 s on 8 vCPUs (AMD EPYC).", "single points of a molecule in VASP, in r²SCAN+rVV10 (2 atoms): 183 s on 8 vCPUs (AMD EPYC).", "search over packings with the learned potential PET-MAD-S and D3, 15 runs (62 to 84 atoms): 271 to 587 s each on 32 vCPUs (AMD EPYC, Intel Xeon).", "rev-vdW-DF2 relaxation in VASP, with the learned potential PET-MAD-S choosing the steps, 9 runs (56 to 84 atoms): 1,316 to 6,475 s each on 32 vCPUs (AMD EPYC, Intel Xeon).", "rev-vdW-DF2 relaxation in VASP, with the learned potential PET-MAD-S choosing the steps, 11 runs (28 to 49 atoms): 1,106 to 5,825 s each on 16 vCPUs (AMD EPYC, Intel Xeon).", "single points in VASP, in rev-vdW-DF2, optB88-vdW, BEEF-vdW, 4 runs (56 to 84 atoms): 1,693 to 4,452 s each on 32 vCPUs (AMD EPYC, Intel Xeon).", "single points in VASP, in r²SCAN+rVV10, 6 runs (42 to 84 atoms): 3,176 to 8,322 s each on 32 vCPUs (AMD EPYC, Intel Xeon).", "single points in VASP, in rev-vdW-DF2, with spin, 3 runs (70 to 84 atoms): 618 to 1,089 s each on 32 vCPUs (AMD EPYC, Intel Xeon).", "single points in VASP, in rev-vdW-DF2, optB88-vdW, BEEF-vdW, 2 runs (42 to 49 atoms): 2,466 to 2,675 s each on 16 vCPUs (AMD EPYC, Intel Xeon).", "search over packings with the learned potential PET-MAD-S and D3, 7 runs (38 to 42 atoms): 126 to 463 s each on 16 vCPUs (AMD EPYC, Intel Xeon)."]}